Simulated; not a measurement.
{"material": "R-3m B₆As(10-11) on P-4m2 AlInAs₂(112) [zincblende (110)]", "family": "junctions of semiconductors and insulators", "design": {"substrate": "AlInAs2", "film": "B6As", "fit": 1}, "method": "One abrupt interface between two stoichiometric slabs in vacuum, at 0 K, with the film strained to the substrate. Indices are on the axes of each space group's standard setting. Each crystal was relaxed beforehand in r²SCAN+rVV10 in VASP. The learned potential PET-MAD ranked its faces and endings, and with D3 chose the arrangement, and but for magnetic metals and some other magnets set the film's thinning and inner displacements and each slab's far face, which DFT holds as they are. r²SCAN+rVV10 in our DFT code (PAW, 480 eV, dipole correction) relaxed up to 6 Å on each side of the interface, and the same atoms of each slab alone, for up to three pairs of endings. The values are those of the pair with the highest work of separation less the cost of its two cuts, which is the potential's less what the bare slabs gain in DFT. Band edges are those of the unstrained bulk crystals in HSE06, plus any spin–orbit shift from r²SCAN in VASP, lined up by the atoms' potentials in each slab's middle, and followed to the interface along any field there.", "check_against_measurements": {"summary": "The valence offsets were compared with published measurements on 103 pairs, whatever face was measured, and the conduction offsets on 40, many of them derived from measured gaps. They were 0.91 and 0.93 eV off (root mean square). Half of the valence offsets were within 0.38 eV, but 19 missed by over 1 eV, and the worst by 3.9 eV. Sorted afterwards, those with a face that is said to be made neutral by a partly filled plane, or with a warning of a field, did no better than predicting no change, and those with a gap of over 6 eV were about 1.2 eV off. The work and the dipole are unchecked. About a fifth of the library was added after this comparison: most of its magnets, ordered alloys and semimetals, every crystal of over 24 atoms, and those with Pr, Nd or a noble gas.", "properties": {"valence offset": {"bar": "missed, with a mean error in a change of 0.92 eV, against a bar of 0.35 and 1.76 for predicting no change", "least_change_taken_as_resolved": "0.95 eV"}, "conduction offset": {"bar": "missed, with a mean error in a change of 0.70 eV, against a bar of 0.35 and 1.42 for predicting no change", "least_change_taken_as_resolved": "0.95 eV"}}}, "warnings": ["AlInAs₂ is a small ordered cell, which stands for a crystal whose mixed atoms are usually disordered. Its gap and band edges may differ from a random one's by a few tenths of an eV.", "Nothing tests how far the two crystals would react in time, or whether this interface could be grown. Other faces, endings or oxygen contents can give very different values."], "caution": "Some of these results are doubtful; see the notes after them.", "substrate": {"formula": "AlInAs2", "space_group": "P-4m2", "lattice_lengths_A": [4.14, 4.14, 5.898], "face": "(112)", "cells_in_the_ending": 1, "outer_planes_before_relaxing": "AlInAs₂, AlInAs₂ at 2.2 Å", "on_the_relaxed_bare_face": "each element's outermost atom lies at a depth of 0.0 Å for As, 0.7 Å for In and 0.8 Å for Al", "hse06_gap_eV": 1.4, "r2scan_rvv10_gap_without_spin_orbit_coupling_eV": 1.22, "spin_orbit_coupling_included": true, "bare_ionisation_energy_eV": 5.35, "bare_electron_affinity_eV": 3.95}, "film": {"formula": "B6As", "space_group": "R-3m", "lattice_lengths_A": [6.13, 6.13, 11.879], "face": "(10-11)", "cells_in_the_ending": 1, "outer_planes_before_relaxing": "As, B₂ at 0.5 Å, B₂ at 1.1 Å, B₄ at 1.9 Å", "on_the_relaxed_bare_face": "each element's outermost atom lies at a depth of 0.0 Å for As and 0.9 Å for B", "note": "The lattice lengths are the unstrained crystal's, and the bare levels the strained film's.", "hse06_gap_eV": 3.39, "r2scan_rvv10_gap_without_spin_orbit_coupling_eV": 2.84, "spin_orbit_coupling_included": true, "bare_ionisation_energy_eV": 6.86, "bare_electron_affinity_eV": 3.47}, "fit": "2 cells of B₆As(10-11) on 1 of AlInAs₂(112), with [1-210] along [1-10], in 48.7 Å² and 156 atoms; the film is strained by −4.2% and −4.5% in the plane and +1.8% along its normal", "values": {"valence_offset_eV": -0.63, "conduction_offset_eV": 1.37, "work_of_separation_J_per_m2": 2.0, "shortest_distance_across_A": 2.13, "interface_dipole_eV": 0.88, "alignment": "straddling (type I), with the lower conduction edge in AlInAs₂ and the higher valence edge in AlInAs₂"}, "standard_errors": {}, "definitions": {"valence_offset_eV": "The film's valence edge less the substrate's.", "conduction_offset_eV": "The film's conduction edge less the substrate's.", "work_of_separation_J_per_m2": "The energy to part the interface into two relaxed slabs, with the film still strained.", "shortest_distance_across_A": "The shortest distance between an atom of the substrate and one of the film.", "interface_dipole_eV": "How far joining raises the film's levels against the substrate's, from where a common vacuum level puts them."}, "search": ["the learned potential PET-MAD, with D3's dispersion, relaxed 32 placings, and has a work of separation of 2.17 J/m² for this one", "AlInAs₂ ends, before relaxing and in one cell of its face, in AlInAs₂, AlInAs₂ at 2.2 Å", "B₆As ends, before relaxing and in one cell of its face, in As, B₂ at 0.5 Å, B₂ at 1.1 Å, B₄ at 1.9 Å", "AlInAs₂'s indices are on its ordered cell's axes, and its (112) is the (110) face of its parent zincblende"], "other_endings": [], "bonding": "shortest distance across 2.13 Å (B–As, the film's atom first); contacts within 1.17 times their covalent radii and 0.7 Å of both atoms' shortest: B–As 2.1 per nm² at 2.13 Å, B–In 2.1 per nm² at 2.26 Å, As–As 2.1 per nm² at 2.39 Å, As–Al 2.1 per nm² at 2.42 Å", "structure": {"cell_A": [[5.855, 0.0, 0.0], [0.0, 8.311, 0.0], [0.0, 0.0, 56.0]], "symbols": "As In Al As As In Al As As In Al As As In Al As As In Al As As In Al As As In Al As As In Al As As In Al As As In Al As As In Al As As B B B B B B B B B B B B As As B B B B B B B B B B B B As As B B B B B B B B B B B B As As B B B B B B B B B B B B As As B B B B B B B B B B B B As As B B B B B B B B B B B B As As B B B B B B B B B B B B As As B B B B B B B B B B B B As", "substrate_atoms": 44, "positions_from_the_learned_potential_A": [[4.31, 1.82, 7.02], [5.43, 4.05, 7.78], [5.42, 8.14, 7.83], [4.11, 6.2, 7.2], [1.46, 8.08, 9.35], [2.95, 1.93, 9.3], [2.93, 6.1, 9.35], [1.48, 4.1, 9.54], [4.37, 6.02, 11.39], [5.83, 8.2, 11.52], [5.84, 4.03, 11.52], [4.35, 2.05, 11.55], [1.46, 3.96, 13.48], [2.93, 6.12, 13.57], [2.93, 1.97, 13.57], [1.46, 8.29, 13.66], [4.39, 1.9, 15.56], [5.85, 4.06, 15.65], [0.0, 8.22, 15.65], [4.39, 6.23, 15.74], [1.46, 8.14, 17.64], [2.93, 2.0, 17.73], [2.93, 6.16, 17.73], [1.46, 4.17, 17.81], [4.39, 6.08, 19.71], [0.0, 8.25, 19.8], [5.85, 4.09, 19.8], [4.39, 2.11, 19.89], [1.46, 4.02, 21.79], [2.93, 6.19, 21.88], [2.93, 2.03, 21.88], [1.46, 0.04, 21.97], [4.38, 1.95, 23.9], [5.83, 4.11, 23.91], [5.84, 8.29, 23.95], [4.39, 6.3, 24.05], [1.4, 8.22, 25.97], [2.94, 1.98, 26.1], [2.86, 6.26, 25.99], [1.53, 4.19, 26.0], [4.56, 6.27, 27.76], [0.31, 0.11, 28.35], [5.77, 4.06, 27.79], [4.39, 2.08, 28.29], [3.9, 4.43, 48.98], [3.9, 1.94, 48.14], [3.9, 0.19, 47.99], [5.33, 0.93, 47.68], [2.46, 0.93, 47.68], [2.93, 2.4, 46.77], [4.87, 2.4, 46.78], [4.79, 7.82, 46.68], [3.01, 7.82, 46.69], [2.53, 0.97, 45.89], [5.26, 0.97, 45.89], [3.9, 1.86, 45.42], [3.9, 0.13, 45.17], [3.9, 5.12, 44.74], [3.9, 2.99, 43.8], [3.9, 8.0, 43.41], [3.9, 6.24, 43.14], [2.31, 3.0, 42.68], [5.49, 2.99, 42.68], [2.99, 0.32, 41.89], [4.8, 0.33, 41.89], [1.88, 1.56, 41.73], [0.07, 1.56, 41.74], [5.49, 3.03, 40.95], [2.31, 3.05, 40.95], [3.9, 8.11, 40.49], [3.9, 6.35, 40.22], [3.9, 3.05, 39.82], [3.9, 0.91, 38.87], [3.9, 5.92, 38.47], [3.9, 4.16, 38.21], [2.31, 0.92, 37.74], [5.49, 0.91, 37.74], [0.07, 2.4, 36.96], [1.88, 2.4, 36.96], [4.8, 3.63, 36.8], [2.99, 3.63, 36.8], [5.49, 0.95, 36.01], [2.31, 0.97, 36.02], [3.9, 6.03, 35.55], [3.9, 4.27, 35.28], [3.9, 1.0, 34.87], [3.9, 7.19, 33.96], [3.89, 3.74, 33.6], [3.89, 2.0, 33.15], [5.26, 2.94, 32.8], [2.54, 2.94, 32.76], [3.0, 4.48, 32.24], [4.8, 4.49, 32.28], [4.85, 1.63, 31.68], [2.97, 1.62, 31.64], [2.55, 3.26, 31.01], [5.31, 3.29, 31.09], [3.92, 4.26, 30.79], [3.95, 2.48, 30.32], [3.9, 6.19, 30.06], [0.97, 0.28, 48.98], [0.97, 6.1, 48.14], [0.97, 4.35, 47.99], [2.41, 5.09, 47.68], [5.39, 5.09, 47.68], [5.85, 6.56, 46.77], [1.94, 6.56, 46.78], [1.86, 3.67, 46.68], [0.08, 3.67, 46.69], [5.46, 5.12, 45.89], [2.34, 5.12, 45.89], [0.97, 6.02, 45.42], [0.97, 4.28, 45.17], [0.97, 0.97, 44.74], [0.97, 7.15, 43.8], [0.97, 3.84, 43.41], [0.97, 2.08, 43.14], [5.23, 7.16, 42.68], [2.56, 7.14, 42.68], [0.07, 4.48, 41.89], [1.88, 4.48, 41.89], [4.8, 5.71, 41.73], [2.99, 5.71, 41.74], [2.56, 7.19, 40.95], [5.24, 7.2, 40.95], [0.97, 3.95, 40.49], [0.97, 2.19, 40.22], [0.97, 7.2, 39.82], [0.97, 5.07, 38.87], [0.97, 1.76, 38.47], [0.97, 0.0, 38.21], [5.23, 5.08, 37.74], [2.56, 5.06, 37.74], [2.99, 6.55, 36.96], [4.8, 6.56, 36.96], [1.88, 7.79, 36.8], [0.07, 7.79, 36.8], [2.56, 5.11, 36.01], [5.24, 5.12, 36.02], [0.97, 1.87, 35.55], [0.97, 0.11, 35.28], [0.98, 5.13, 34.93], [0.98, 2.98, 33.94], [0.98, 8.1, 33.46], [0.99, 6.38, 33.43], [2.34, 7.23, 32.8], [5.48, 7.23, 32.83], [0.05, 0.26, 31.77], [1.9, 0.27, 31.73], [1.9, 5.7, 32.17], [0.05, 5.7, 32.2], [5.45, 6.95, 31.1], [2.32, 6.97, 31.03], [0.94, 7.78, 30.42], [0.96, 5.95, 30.74], [0.98, 4.01, 29.97]], "relaxed_positions_A": [[4.31, 1.82, 7.02], [5.43, 4.05, 7.78], [5.42, 8.14, 7.83], [4.11, 6.2, 7.2], [1.46, 8.08, 9.35], [2.95, 1.93, 9.3], [2.93, 6.1, 9.35], [1.48, 4.1, 9.54], [4.37, 6.02, 11.39], [5.83, 8.2, 11.52], [5.84, 4.03, 11.52], [4.35, 2.05, 11.55], [1.46, 3.96, 13.48], [2.93, 6.12, 13.57], [2.93, 1.97, 13.57], [1.46, 8.29, 13.66], [4.39, 1.9, 15.56], [5.85, 4.06, 15.65], [0.0, 8.22, 15.65], [4.39, 6.23, 15.74], [1.46, 8.14, 17.64], [2.93, 2.0, 17.73], [2.93, 6.16, 17.73], [1.46, 4.17, 17.81], [4.39, 6.08, 19.71], [0.0, 8.25, 19.8], [5.85, 4.09, 19.8], [4.39, 2.11, 19.89], [1.46, 4.02, 21.79], [2.93, 6.19, 21.88], [2.93, 2.03, 21.88], [1.46, 0.04, 21.97], [4.37, 1.95, 23.9], [5.83, 4.11, 23.91], [5.84, 8.29, 23.95], [4.39, 6.29, 24.04], [1.41, 8.22, 25.95], [2.93, 1.99, 26.1], [2.86, 6.26, 25.99], [1.52, 4.19, 26.01], [4.57, 6.26, 27.76], [0.34, 0.09, 28.34], [5.76, 4.04, 27.81], [4.37, 2.05, 28.31], [3.91, 4.44, 49.01], [3.9, 1.95, 48.17], [3.91, 0.2, 48.02], [5.34, 0.94, 47.71], [2.47, 0.94, 47.71], [2.93, 2.41, 46.81], [4.88, 2.41, 46.81], [4.79, 7.83, 46.72], [3.01, 7.83, 46.72], [2.54, 0.97, 45.92], [5.27, 0.97, 45.92], [3.9, 1.87, 45.45], [3.9, 0.13, 45.2], [3.91, 5.13, 44.77], [3.9, 3.0, 43.83], [3.9, 8.01, 43.44], [3.9, 6.24, 43.17], [2.31, 3.01, 42.71], [5.49, 2.99, 42.71], [3.0, 0.33, 41.92], [4.81, 0.33, 41.92], [1.88, 1.56, 41.77], [0.07, 1.56, 41.77], [5.5, 3.04, 40.98], [2.32, 3.05, 40.98], [3.91, 8.11, 40.52], [3.91, 6.35, 40.25], [3.91, 3.05, 39.86], [3.9, 0.92, 38.9], [3.9, 5.93, 38.51], [3.9, 4.16, 38.24], [2.31, 0.93, 37.78], [5.49, 0.91, 37.77], [0.07, 2.4, 36.99], [1.88, 2.41, 36.99], [4.81, 3.64, 36.83], [3.0, 3.64, 36.83], [5.5, 0.96, 36.04], [2.32, 0.97, 36.05], [3.91, 6.03, 35.58], [3.91, 4.27, 35.31], [3.91, 0.99, 34.9], [3.9, 7.19, 33.98], [3.9, 3.74, 33.63], [3.9, 2.0, 33.18], [5.26, 2.94, 32.83], [2.54, 2.94, 32.8], [3.01, 4.48, 32.26], [4.8, 4.49, 32.3], [4.86, 1.63, 31.7], [2.98, 1.62, 31.66], [2.55, 3.26, 31.04], [5.32, 3.28, 31.11], [3.92, 4.25, 30.81], [3.95, 2.48, 30.35], [3.9, 6.19, 30.06], [0.98, 0.28, 49.01], [0.98, 6.1, 48.17], [0.98, 4.36, 48.02], [2.41, 5.09, 47.71], [5.4, 5.09, 47.71], [5.86, 6.56, 46.81], [1.95, 6.56, 46.81], [1.87, 3.67, 46.72], [0.09, 3.67, 46.72], [5.47, 5.13, 45.92], [2.34, 5.13, 45.92], [0.98, 6.02, 45.45], [0.98, 4.29, 45.2], [0.98, 0.97, 44.77], [0.98, 7.15, 43.83], [0.98, 3.85, 43.44], [0.98, 2.09, 43.17], [5.24, 7.16, 42.71], [2.57, 7.15, 42.71], [0.07, 4.48, 41.92], [1.88, 4.49, 41.92], [4.81, 5.72, 41.77], [3.0, 5.72, 41.77], [2.57, 7.19, 40.98], [5.25, 7.21, 40.98], [0.98, 3.96, 40.52], [0.98, 2.2, 40.25], [0.98, 7.21, 39.86], [0.98, 5.07, 38.9], [0.98, 1.77, 38.51], [0.98, 0.01, 38.24], [5.24, 5.08, 37.78], [2.57, 5.07, 37.77], [3.0, 6.56, 36.99], [4.81, 6.56, 36.99], [1.88, 7.79, 36.83], [0.07, 7.79, 36.83], [2.57, 5.11, 36.04], [5.25, 5.13, 36.05], [0.98, 1.88, 35.58], [0.98, 0.12, 35.31], [0.98, 5.14, 34.95], [0.98, 2.98, 33.97], [0.99, 8.1, 33.49], [0.99, 6.39, 33.45], [2.34, 7.23, 32.81], [5.48, 7.23, 32.85], [0.05, 0.27, 31.79], [1.9, 0.27, 31.75], [1.9, 5.7, 32.18], [0.06, 5.7, 32.21], [5.45, 6.95, 31.11], [2.32, 6.97, 31.05], [0.95, 7.78, 30.42], [0.96, 5.95, 30.75], [0.99, 4.0, 29.98]], "largest_force_eV_per_A": 0.014}, "notes_on_the_results": {"warnings": ["Alone, the slab of B₆As has states deep in its gap, as a face that isn't fully reconstructed does. Its bare levels, the dipole and the work may therefore be far from a real surface's, and so may the line-up where the crystals hardly bond."]}, "run_times": ["structure search with the learned potential PET-MAD and D3 (156 atoms): 299 s on 16 vCPUs (Intel Xeon).", "r²SCAN+rVV10 potentials and edges of a bulk crystal in our DFT code, 2 runs (4 to 14 atoms): 4 to 6 s each on 16 vCPUs (AMD EPYC).", "HSE06 band edges of a bulk crystal in our DFT code, 2 runs (4 to 14 atoms): 7 s each on 16 vCPUs (AMD EPYC).", "r²SCAN+rVV10 relaxation of a slab in our DFT code, 3 runs (44 to 156 atoms): 70 to 500 s each on 16 vCPUs (AMD EPYC, Intel Xeon).", "r²SCAN+rVV10 single point of a slab in our DFT code, 3 runs (44 to 156 atoms): 29 to 218 s each on 16 vCPUs (AMD EPYC, Intel Xeon)."]}